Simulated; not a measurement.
{"material": "R-3m Ba₂PCl(10-14) on Pm-3m Mg₃NF₃(100)", "family": "junctions of semiconductors and insulators", "design": {"substrate": "Mg3NF3", "film": "Ba2PCl", "fit": 1}, "method": "One abrupt interface between two stoichiometric slabs in vacuum, at 0 K, with the film strained to the substrate. Indices are on the axes of each space group's standard setting. Each crystal was relaxed beforehand in r²SCAN+rVV10 in VASP. The learned potential PET-MAD ranked its faces and endings, and with D3 chose the arrangement, and but for magnetic metals and some other magnets set the film's thinning and inner displacements and each slab's far face, which DFT holds as they are. r²SCAN+rVV10 in our DFT code (PAW, 480 eV, dipole correction) relaxed up to 6 Å on each side of the interface, and the same atoms of each slab alone, for up to three pairs of endings. The values are those of the pair with the highest work of separation less the cost of its two cuts, which is the potential's less what the bare slabs gain in DFT. Band edges are those of the unstrained bulk crystals in HSE06, plus any spin–orbit shift from r²SCAN in VASP, lined up by the atoms' potentials in each slab's middle, and followed to the interface along any field there.", "check_against_measurements": {"summary": "The valence offsets were compared with published measurements on 103 pairs, whatever face was measured, and the conduction offsets on 40, many of them derived from measured gaps. They were 0.91 and 0.93 eV off (root mean square). Half of the valence offsets were within 0.38 eV, but 19 missed by over 1 eV, and the worst by 3.9 eV. Sorted afterwards, those with a face that is said to be made neutral by a partly filled plane, or with a warning of a field, did no better than predicting no change, and those with a gap of over 6 eV were about 1.2 eV off. The work and the dipole are unchecked. About a fifth of the library was added after this comparison: most of its magnets, ordered alloys and semimetals, every crystal of over 24 atoms, and those with Pr, Nd or a noble gas.", "properties": {"valence offset": {"bar": "missed, with a mean error in a change of 0.92 eV, against a bar of 0.35 and 1.76 for predicting no change", "least_change_taken_as_resolved": "0.95 eV"}, "conduction offset": {"bar": "missed, with a mean error in a change of 0.70 eV, against a bar of 0.35 and 1.42 for predicting no change", "least_change_taken_as_resolved": "0.95 eV"}}}, "known_limit": "Our DFT code often warns that a k-mesh, which is shifted off Γ, lacks the crystal's symmetry. For 107 bulk crystals with that warning, the HSE06 gaps were within 0.1 eV of VASP's. Its effect on the slabs is untested.", "warnings": ["Nothing tests how far the two crystals would react in time, or whether this interface could be grown. Other faces, endings or oxygen contents can give very different values."], "substrate": {"formula": "Mg3NF3", "space_group": "Pm-3m", "lattice_lengths_A": [4.181, 4.181, 4.181], "face": "(100)", "cells_in_the_ending": 1, "outer_planes_before_relaxing": "MgF₂, Mg₂NF at 2.1 Å", "on_the_relaxed_bare_face": "each element's outermost atom lies at a depth of 0.0 Å for F, 0.1 Å for Mg and 2.1 Å for N", "hse06_gap_eV": 5.48, "r2scan_rvv10_gap_without_spin_orbit_coupling_eV": 4.52, "spin_orbit_coupling_included": false, "bare_ionisation_energy_eV": 5.32, "bare_electron_affinity_eV": -0.16}, "film": {"formula": "Ba2PCl", "space_group": "R-3m", "lattice_lengths_A": [4.645, 4.645, 22.327], "face": "(10-14)", "cells_in_the_ending": 1, "outer_planes_before_relaxing": "Ba₂PCl, Ba₂PCl at 3.4 Å", "on_the_relaxed_bare_face": "each element's outermost atom lies at a depth of 0.0 Å for Ba, 0.1 Å for Cl and 0.1 Å for P", "note": "The lattice lengths are the unstrained crystal's, and the bare levels the strained film's.", "hse06_gap_eV": 1.82, "r2scan_rvv10_gap_without_spin_orbit_coupling_eV": 1.33, "spin_orbit_coupling_included": true, "bare_ionisation_energy_eV": 3.71, "bare_electron_affinity_eV": 1.9}, "fit": "2 cells of Ba₂PCl(10-14) on 5 of Mg₃NF₃(100), with [1-210] along [012], in 87.4 Å² and 231 atoms; the film is strained by +1.9% and +0.7% in the plane and −0.2% along its normal", "values": {"valence_offset_eV": 1.8, "conduction_offset_eV": -1.87, "work_of_separation_J_per_m2": 0.59, "shortest_distance_across_A": 2.67, "interface_dipole_eV": 0.19, "alignment": "straddling (type I), with the lower conduction edge in Ba₂PCl and the higher valence edge in Ba₂PCl"}, "standard_errors": {}, "definitions": {"valence_offset_eV": "The film's valence edge less the substrate's.", "conduction_offset_eV": "The film's conduction edge less the substrate's.", "work_of_separation_J_per_m2": "The energy to part the interface into two relaxed slabs, with the film still strained.", "shortest_distance_across_A": "The shortest distance between an atom of the substrate and one of the film.", "interface_dipole_eV": "How far joining raises the film's levels against the substrate's, from where a common vacuum level puts them."}, "search": ["the learned potential PET-MAD, with D3's dispersion, relaxed 32 placings of 2 pairs of endings, and has a work of separation of 0.64 J/m² for this one", "Mg₃NF₃ ends, before relaxing and in one cell of its face, in MgF₂, Mg₂NF at 2.1 Å", "Ba₂PCl ends, before relaxing and in one cell of its face, in Ba₂PCl, Ba₂PCl at 3.4 Å"], "other_endings": ["in the same DFT with Mg₃NF₃ ending in Mg₂NF, MgF₂ at 2.1 Å, which ranks 0.05 J/m² behind: valence offset +1.67 eV, conduction offset −1.99 eV, dipole −0.65 eV and work of separation 0.54 J/m², with a bare ionisation energy of 6.04 eV for Mg₃NF₃ and P–Mg nearest across (its joined cell's furthest atom, of Mg, moved 0.68 Å)"], "bonding": "shortest distance across 2.67 Å (P–Mg, the film's atom first); contacts within 1.17 times their covalent radii and 0.7 Å of both atoms' shortest: P–Mg 2.3 per nm² at 2.67–2.68 Å, Ba–F 5.7 per nm² at 2.69–3.09 Å, Ba–Mg 1.1 per nm² at 3.31 Å", "structure": {"cell_A": [[4.181, 8.362, 0.0], [-8.362, 4.181, 0.0], [0.0, 0.0, 56.0]], "symbols": "Mg Mg N F Mg F F Mg Mg N F Mg F F Mg Mg N F Mg F F Mg Mg N F Mg F F Mg Mg N F Mg F F Mg Mg N F Mg F F Mg Mg N F Mg F F Mg Mg N F Mg F F Mg Mg N F Mg F F Mg Mg N F Mg F F Mg Mg N F Mg F F Mg Mg N F Mg F F Mg Mg N F Mg F F Mg Mg N F Mg F F Mg Mg N F Mg F F Mg Mg N F Mg F F Mg Mg N F Mg F F Mg Mg N F Mg F F Mg Mg N F Mg F F Mg Mg N F Mg F F Mg Mg N F Mg F F Mg Mg N F Mg F F Mg Mg N F Mg F F Mg Mg N F Mg F F Mg Mg N F Mg F F Ba P Cl Ba Ba P Cl Ba Ba P Cl Ba Ba P Cl Ba Ba P Cl Ba Ba P Cl Ba Ba P Cl Ba Ba P Cl Ba Ba P Cl Ba Ba P Cl Ba Ba P Cl Ba Ba P Cl Ba Ba P Cl Ba Ba P Cl Ba", "substrate_atoms": 175, "positions_from_the_learned_potential_A": [[-4.19, 6.27, 7.49], [-2.1, 4.18, 7.49], [-2.1, 6.27, 7.53], [-4.19, 4.18, 7.28], [-2.09, 6.27, 9.62], [-2.1, 4.18, 9.63], [-4.18, 6.27, 9.63], [-4.18, 6.27, 11.73], [-2.09, 4.18, 11.72], [-2.09, 6.27, 11.73], [-4.18, 4.18, 11.74], [-2.09, 6.27, 13.83], [-2.09, 4.18, 13.83], [-4.18, 6.27, 13.83], [-4.18, 6.27, 15.92], [-2.09, 4.18, 15.92], [-2.09, 6.27, 15.92], [-4.18, 4.18, 15.92], [-2.09, 6.27, 18.01], [-2.09, 4.18, 18.01], [-4.18, 6.27, 18.01], [-4.18, 6.27, 20.1], [-2.09, 4.18, 20.1], [-2.09, 6.27, 20.1], [-4.18, 4.18, 20.1], [-2.1, 6.29, 22.15], [-2.09, 4.17, 22.17], [-4.2, 6.27, 22.2], [-4.16, 6.27, 24.26], [-2.09, 4.17, 24.22], [-2.06, 6.26, 24.2], [-4.18, 4.17, 24.32], [-2.01, 6.18, 26.19], [-2.07, 4.19, 26.35], [-3.97, 6.23, 26.3], [-4.19, 10.45, 7.49], [-2.1, 8.36, 7.49], [-2.1, 10.45, 7.53], [-4.19, 8.36, 7.28], [-2.09, 10.45, 9.62], [-2.1, 8.36, 9.63], [-4.18, 10.45, 9.63], [-4.18, 10.45, 11.73], [-2.09, 8.36, 11.72], [-2.09, 10.45, 11.73], [-4.18, 8.36, 11.74], [-2.09, 10.45, 13.83], [-2.09, 8.36, 13.83], [-4.18, 10.45, 13.83], [-4.18, 10.45, 15.92], [-2.09, 8.36, 15.92], [-2.09, 10.45, 15.92], [-4.18, 8.36, 15.92], [-2.09, 10.45, 18.01], [-2.09, 8.36, 18.01], [-4.18, 10.45, 18.01], [-4.18, 10.45, 20.1], [-2.09, 8.36, 20.1], [-2.09, 10.45, 20.1], [-4.18, 8.36, 20.1], [-2.08, 10.47, 22.22], [-2.09, 8.39, 22.21], [-4.17, 10.46, 22.21], [-4.2, 10.47, 24.29], [-2.08, 8.36, 24.32], [-2.11, 10.44, 24.41], [-4.18, 8.37, 24.32], [-2.37, 10.32, 26.58], [-2.07, 8.19, 26.44], [-4.38, 10.57, 26.34], [-0.01, 2.09, 7.49], [-6.28, 4.18, 7.49], [-6.28, 6.27, 7.53], [4.18, 8.36, 7.28], [-6.28, 6.27, 9.62], [-6.28, 4.18, 9.63], [-0.0, 2.09, 9.63], [-0.0, 2.09, 11.73], [-6.27, 4.18, 11.72], [-6.27, 6.27, 11.73], [4.18, 8.36, 11.74], [-6.27, 6.27, 13.83], [-6.27, 4.18, 13.83], [0.0, 2.09, 13.83], [0.0, 2.09, 15.92], [-6.27, 4.18, 15.92], [-6.27, 6.27, 15.92], [0.0, 0.0, 15.92], [-6.27, 6.27, 18.01], [-6.27, 4.18, 18.01], [0.0, 2.09, 18.01], [0.0, 2.09, 20.1], [-6.27, 4.18, 20.1], [-6.27, 6.27, 20.1], [0.0, 0.0, 20.1], [-6.29, 6.26, 22.23], [-6.28, 4.18, 22.26], [0.02, 2.09, 22.23], [0.04, 2.09, 24.39], [-6.28, 4.17, 24.43], [-6.24, 6.28, 24.42], [-0.0, 0.02, 24.3], [-5.95, 6.22, 26.57], [-6.37, 4.15, 26.52], [-0.11, 2.02, 26.54], [-0.01, 6.27, 7.49], [2.09, 4.18, 7.49], [2.08, 6.27, 7.53], [-0.0, 4.18, 7.28], [2.09, 6.27, 9.62], [2.09, 4.18, 9.63], [-0.0, 6.27, 9.63], [-0.0, 6.27, 11.73], [-6.27, 8.36, 11.72], [2.09, 6.27, 11.73], [-0.0, 4.18, 11.74], [2.09, 6.27, 13.83], [2.09, 4.18, 13.83], [0.0, 6.27, 13.83], [0.0, 6.27, 15.92], [2.09, 4.18, 15.92], [2.09, 6.27, 15.92], [0.0, 4.18, 15.92], [2.09, 6.27, 18.01], [2.09, 4.18, 18.01], [0.0, 6.27, 18.01], [0.0, 6.27, 20.1], [2.09, 4.18, 20.1], [2.09, 6.27, 20.1], [0.0, 4.18, 20.1], [2.11, 6.25, 22.17], [-6.27, 8.34, 22.23], [0.01, 6.27, 22.16], [0.0, 6.27, 24.19], [-6.27, 8.37, 24.37], [2.06, 6.29, 24.24], [0.02, 4.18, 24.31], [1.98, 6.43, 26.25], [2.09, 4.39, 26.56], [-0.02, 6.28, 26.42], [-0.01, 10.45, 7.49], [2.09, 8.36, 7.49], [-2.1, 2.09, 7.53], [-0.0, 8.36, 7.28], [-2.09, 2.09, 9.62], [2.09, 8.36, 9.63], [-0.0, 10.45, 9.63], [-0.0, 10.45, 11.73], [2.09, 8.36, 11.72], [-2.09, 2.09, 11.73], [-0.0, 8.36, 11.74], [-2.09, 2.09, 13.83], [2.09, 8.36, 13.83], [-0.0, 10.45, 13.83], [-0.0, 10.45, 15.92], [2.09, 8.36, 15.92], [-2.09, 2.09, 15.92], [0.0, 8.36, 15.92], [-2.09, 2.09, 18.01], [2.09, 8.36, 18.01], [-0.0, 10.45, 18.01], [-0.0, 10.45, 20.1], [2.09, 8.36, 20.1], [-2.09, 2.09, 20.1], [0.0, 8.36, 20.1], [-2.09, 2.09, 22.18], [2.09, 8.37, 22.18], [-0.02, 10.45, 22.23], [-0.03, 10.46, 24.39], [2.09, 8.39, 24.23], [-2.09, 2.1, 24.27], [0.0, 8.38, 24.3], [-2.08, 2.15, 26.28], [2.12, 8.43, 26.39], [-4.03, 2.14, 26.59], [2.02, 4.99, 48.72], [1.27, 7.99, 48.62], [-3.01, 10.14, 48.63], [-1.73, 6.88, 48.57], [1.05, 8.1, 45.52], [-1.92, 6.97, 45.45], [2.26, 4.89, 45.48], [-4.89, 5.84, 45.36], [-2.12, 7.05, 42.28], [-2.99, 10.12, 42.19], [1.19, 8.03, 42.19], [-5.94, 9.01, 42.1], [-3.22, 10.22, 39.02], [2.19, 4.92, 38.94], [-1.99, 7.02, 38.94], [-0.77, 3.81, 38.85], [1.96, 5.02, 35.77], [1.09, 8.09, 35.68], [-3.09, 10.18, 35.68], [-1.87, 6.97, 35.59], [0.91, 8.2, 32.52], [-2.09, 7.07, 32.43], [2.16, 4.95, 32.44], [-5.08, 5.91, 32.32], [-2.17, 7.19, 29.34], [-2.95, 10.17, 29.2], [1.21, 7.83, 29.36], [2.31, 4.76, 29.22], [-0.07, 0.81, 48.72], [-0.82, 3.81, 48.62], [-5.1, 5.96, 48.63], [-3.82, 2.7, 48.57], [-1.04, 3.91, 45.52], [-4.01, 2.79, 45.45], [0.17, 0.71, 45.48], [-2.8, 10.02, 45.36], [-4.21, 2.87, 42.28], [-5.08, 5.94, 42.19], [-0.9, 3.85, 42.19], [-8.03, 4.83, 42.1], [-5.31, 6.04, 39.02], [0.1, 0.74, 38.94], [-4.09, 2.83, 38.94], [1.32, 7.99, 38.85], [-0.13, 0.84, 35.77], [-1.0, 3.9, 35.68], [-5.18, 6.0, 35.68], [-3.96, 2.79, 35.59], [-1.19, 3.99, 32.51], [-4.14, 2.89, 32.43], [0.02, 0.73, 32.37], [-2.9, 10.15, 32.32], [-4.25, 3.07, 29.21], [-5.39, 6.04, 29.2], [-0.97, 3.79, 29.37], [0.15, 0.52, 28.78]], "relaxed_positions_A": [[-4.19, 6.27, 7.49], [-2.1, 4.18, 7.49], [-2.1, 6.27, 7.53], [-4.19, 4.18, 7.28], [-2.09, 6.27, 9.62], [-2.1, 4.18, 9.63], [-4.18, 6.27, 9.63], [-4.18, 6.27, 11.73], [-2.09, 4.18, 11.72], [-2.09, 6.27, 11.73], [-4.18, 4.18, 11.74], [-2.09, 6.27, 13.83], [-2.09, 4.18, 13.83], [-4.18, 6.27, 13.83], [-4.18, 6.27, 15.92], [-2.09, 4.18, 15.92], [-2.09, 6.27, 15.92], [-4.18, 4.18, 15.92], [-2.09, 6.27, 18.01], [-2.09, 4.18, 18.01], [-4.18, 6.27, 18.01], [-4.18, 6.27, 20.1], [-2.09, 4.18, 20.1], [-2.09, 6.27, 20.1], [-4.18, 4.18, 20.1], [-2.1, 6.29, 22.16], [-2.09, 4.18, 22.17], [-4.2, 6.27, 22.2], [-4.16, 6.27, 24.27], [-2.09, 4.17, 24.22], [-2.06, 6.26, 24.19], [-4.19, 4.17, 24.31], [-2.01, 6.18, 26.19], [-2.08, 4.19, 26.34], [-3.98, 6.23, 26.3], [-4.19, 10.45, 7.49], [-2.1, 8.36, 7.49], [-2.1, 10.45, 7.53], [-4.19, 8.36, 7.28], [-2.09, 10.45, 9.62], [-2.1, 8.36, 9.63], [-4.18, 10.45, 9.63], [-4.18, 10.45, 11.73], [-2.09, 8.36, 11.72], [-2.09, 10.45, 11.73], [-4.18, 8.36, 11.74], [-2.09, 10.45, 13.83], [-2.09, 8.36, 13.83], [-4.18, 10.45, 13.83], [-4.18, 10.45, 15.92], [-2.09, 8.36, 15.92], [-2.09, 10.45, 15.92], [-4.18, 8.36, 15.92], [-2.09, 10.45, 18.01], [-2.09, 8.36, 18.01], [-4.18, 10.45, 18.01], [-4.18, 10.45, 20.1], [-2.09, 8.36, 20.1], [-2.09, 10.45, 20.1], [-4.18, 8.36, 20.1], [-2.08, 10.47, 22.23], [-2.1, 8.38, 22.2], [-4.17, 10.45, 22.21], [-4.2, 10.47, 24.3], [-2.09, 8.36, 24.33], [-2.11, 10.43, 24.41], [-4.19, 8.37, 24.32], [-2.39, 10.3, 26.59], [-2.07, 8.2, 26.43], [-4.39, 10.58, 26.34], [-0.01, 2.09, 7.49], [-6.28, 4.18, 7.49], [-6.28, 6.27, 7.53], [4.18, 8.36, 7.28], [-6.28, 6.27, 9.62], [-6.28, 4.18, 9.63], [-0.0, 2.09, 9.63], [-0.0, 2.09, 11.73], [-6.27, 4.18, 11.72], [-6.27, 6.27, 11.73], [4.18, 8.36, 11.74], [-6.27, 6.27, 13.83], [-6.27, 4.18, 13.83], [0.0, 2.09, 13.83], [0.0, 2.09, 15.92], [-6.27, 4.18, 15.92], [-6.27, 6.27, 15.92], [0.0, 0.0, 15.92], [-6.27, 6.27, 18.01], [-6.27, 4.18, 18.01], [0.0, 2.09, 18.01], [0.0, 2.09, 20.1], [-6.27, 4.18, 20.1], [-6.27, 6.27, 20.1], [0.0, 0.0, 20.1], [-6.29, 6.26, 22.24], [-6.27, 4.18, 22.25], [0.02, 2.1, 22.23], [0.04, 2.09, 24.4], [-6.28, 4.17, 24.45], [-6.24, 6.28, 24.42], [-0.0, 0.02, 24.28], [-5.94, 6.2, 26.59], [-6.38, 4.14, 26.51], [-0.1, 2.01, 26.53], [-0.01, 6.27, 7.49], [2.09, 4.18, 7.49], [2.08, 6.27, 7.53], [-0.0, 4.18, 7.28], [2.09, 6.27, 9.62], [2.09, 4.18, 9.63], [-0.0, 6.27, 9.63], [-0.0, 6.27, 11.73], [-6.27, 8.36, 11.72], [2.09, 6.27, 11.73], [-0.0, 4.18, 11.74], [2.09, 6.27, 13.83], [2.09, 4.18, 13.83], [0.0, 6.27, 13.83], [0.0, 6.27, 15.92], [2.09, 4.18, 15.92], [2.09, 6.27, 15.92], [0.0, 4.18, 15.92], [2.09, 6.27, 18.01], [2.09, 4.18, 18.01], [0.0, 6.27, 18.01], [0.0, 6.27, 20.1], [2.09, 4.18, 20.1], [2.09, 6.27, 20.1], [0.0, 4.18, 20.1], [2.1, 6.25, 22.18], [-6.27, 8.34, 22.22], [0.01, 6.27, 22.15], [0.0, 6.27, 24.2], [-6.27, 8.37, 24.4], [2.06, 6.29, 24.24], [0.01, 4.18, 24.31], [1.98, 6.44, 26.25], [2.08, 4.4, 26.55], [-0.02, 6.29, 26.42], [-0.01, 10.45, 7.49], [2.09, 8.36, 7.49], [-2.1, 2.09, 7.53], [-0.0, 8.36, 7.28], [-2.09, 2.09, 9.62], [2.09, 8.36, 9.63], [-0.0, 10.45, 9.63], [-0.0, 10.45, 11.73], [2.09, 8.36, 11.72], [-2.09, 2.09, 11.73], [-0.0, 8.36, 11.74], [-2.09, 2.09, 13.83], [2.09, 8.36, 13.83], [0.0, 10.45, 13.83], [0.0, 10.45, 15.92], [2.09, 8.36, 15.92], [-2.09, 2.09, 15.92], [0.0, 8.36, 15.92], [-2.09, 2.09, 18.01], [2.09, 8.36, 18.01], [0.0, 10.45, 18.01], [0.0, 10.45, 20.1], [2.09, 8.36, 20.1], [-2.09, 2.09, 20.1], [0.0, 8.36, 20.1], [-2.09, 2.09, 22.19], [2.09, 8.37, 22.18], [-0.02, 10.46, 22.22], [-0.03, 10.46, 24.41], [2.09, 8.4, 24.24], [-2.09, 2.1, 24.27], [0.0, 8.37, 24.3], [-2.07, 2.15, 26.29], [2.13, 8.44, 26.39], [-4.03, 2.14, 26.58], [2.03, 4.98, 48.7], [1.28, 7.97, 48.61], [-3.0, 10.12, 48.62], [-1.72, 6.86, 48.55], [1.06, 8.08, 45.5], [-1.9, 6.95, 45.44], [2.28, 4.87, 45.47], [-4.88, 5.83, 45.35], [-2.11, 7.04, 42.26], [-2.97, 10.11, 42.18], [1.21, 8.02, 42.18], [-5.93, 8.99, 42.09], [-3.2, 10.2, 39.01], [2.2, 4.91, 38.92], [-1.98, 7.0, 38.92], [-0.76, 3.79, 38.83], [1.97, 5.0, 35.75], [1.1, 8.07, 35.67], [-3.08, 10.16, 35.67], [-1.86, 6.96, 35.58], [0.93, 8.18, 32.51], [-2.09, 7.05, 32.41], [2.15, 4.94, 32.42], [-5.09, 5.89, 32.33], [-2.16, 7.16, 29.34], [-2.97, 10.14, 29.2], [1.2, 7.82, 29.33], [2.3, 4.75, 29.21], [-0.06, 0.79, 48.7], [-0.81, 3.79, 48.61], [-5.09, 5.94, 48.62], [-3.81, 2.68, 48.55], [-1.03, 3.9, 45.5], [-4.0, 2.77, 45.44], [0.19, 0.69, 45.47], [-2.79, 10.01, 45.35], [-4.2, 2.86, 42.26], [-5.07, 5.92, 42.18], [-0.88, 3.84, 42.18], [-8.02, 4.81, 42.09], [-5.29, 6.02, 39.01], [0.11, 0.72, 38.92], [-4.07, 2.82, 38.92], [1.33, 7.97, 38.83], [-0.12, 0.82, 35.75], [-0.99, 3.89, 35.67], [-5.17, 5.98, 35.67], [-3.95, 2.77, 35.58], [-1.17, 3.96, 32.5], [-4.14, 2.88, 32.42], [0.0, 0.72, 32.35], [-2.91, 10.14, 32.32], [-4.26, 3.06, 29.21], [-5.4, 6.02, 29.21], [-1.0, 3.76, 29.32], [0.15, 0.5, 28.78]], "largest_force_eV_per_A": 0.042}, "run_times": ["structure search with the learned potential PET-MAD and D3 (231 atoms): 517 s on 16 vCPUs (AMD EPYC).", "r²SCAN+rVV10 potentials and edges of a bulk crystal in our DFT code, 2 runs (4 to 7 atoms): 6 to 17 s each on 16 vCPUs (AMD EPYC, Intel Xeon).", "HSE06 band edges of a bulk crystal in our DFT code, 2 runs (4 to 7 atoms): 4 to 13 s each on 16 vCPUs (Intel Xeon).", "r²SCAN+rVV10 relaxation of a slab in our DFT code, 5 runs (56 to 231 atoms): 58 to 803 s each on 16 vCPUs (AMD EPYC, Intel Xeon).", "r²SCAN+rVV10 single point of a slab in our DFT code, 5 runs (56 to 231 atoms): 23 to 328 s each on 16 vCPUs (Intel Xeon)."]}